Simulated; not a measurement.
{"material": "Pm-3m Cu₃Au(110) on Pnma CaSc₂O₄(001)", "family": "metals on semiconductors and insulators", "design": {"substrate": "CaSc2O4", "film": "Cu3Au", "fit": 1}, "method": "One abrupt interface between two stoichiometric slabs in vacuum, at 0 K, with the film strained to the substrate. Indices are on the axes of each space group's standard setting. Each crystal was relaxed beforehand in r²SCAN+rVV10 in VASP. The learned potential PET-MAD ranked its faces and endings, and with D3 chose the arrangement, and but for magnetic metals and some other magnets set the film's thinning and inner displacements and each slab's far face, which DFT holds as they are. r²SCAN+rVV10 in our DFT code (PAW, 480 eV, dipole correction) relaxed up to 6 Å on each side of the interface, and the same atoms of each slab alone, for up to three pairs of endings. The values are those of the pair with the highest work of separation less the cost of its two cuts, which is the potential's less what the bare slabs gain in DFT. Band edges are those of the unstrained bulk crystals in HSE06, plus any spin–orbit shift from r²SCAN in VASP, lined up by the atoms' potentials in each slab's middle, and followed to the interface along any field there.", "check_against_measurements": {"summary": "The barriers were compared with published measurements on 249 pairs, whatever face was measured and with a pair's two barriers related by its measured gap, and were 0.45 eV off for electrons and 0.53 for holes (root mean square), with the largest misses on wide gaps. Their differences between two substrates under one metal beat predicting none, though for electrons only narrowly without the gaps of over 5 eV, but those between two metals on one substrate didn't: they were 0.44 eV off against 0.38, though 70% of those measured at 0.2 eV or more had the right sign. The works were compared with those of 62 pairs, mostly from liquid drops on ceramics or glass and then raised by 28% (the median by which the solid metals' calculated surface energies exceed their liquids' measured surface tensions), and were 0.76 J/m² too high on average, most of all on nitrides, SiC and diamond, and their differences were worse than predicting none (1.04 against 0.54 J/m²). The dipole is unchecked. Where two metals' barriers were calculated to differ by 0.65 eV or more, the measured difference was typically a third of that, so a ranking of metals is the calculation's, and may not hold in real contacts. The 25 electron barriers that were calculated at 0.6 eV or less, with 1.5 eV or more for holes, were 0.5 eV too low on average. About a fifth of the library was added after this comparison: most of its magnets, ordered alloys and semimetals, every crystal of over 24 atoms, and those with Pr, Nd or a noble gas. Eleven electron barriers with those metals, seven of them Cr's, were then 0.77 eV off, or 0.43 without Cr on BN, which was 2.2 eV too low. Three more were stopped unfinished.", "properties": {"electron barrier": {"bar": "missed, with an error in a change of substrate of 0.63 eV, against a bar of 0.40 and 1.31 for predicting no change", "least_change_taken_as_resolved": "0.65 eV"}, "hole barrier": {"bar": "missed, with an error in a change of substrate of 0.80 eV, against a bar of 0.40 and 1.71 for predicting no change", "least_change_taken_as_resolved": "0.8 eV"}}, "failed": {"a barrier's change between two metals on one substrate": "an error of 0.44 eV, against a bar of 0.40 and 0.38 for predicting no change", "work of separation": "an error in a change of 1.04 J/m², against a bar of 0.45 and 0.54 for predicting no change"}}, "known_limit": "Against measurements of liquid metals on crystals with a gap, this method's works of separation did worse than predicting no change. They are those of ideal, clean faces, and can be many times the measured ones, above all on diamond, SiC and nitrides.", "warnings": ["Only those faces of CaSc₂O₄ that have small cells were tried, so it may have one of lower energy.", "Nothing tests how far the two crystals would react in time, or whether this interface could be grown. Other faces, endings or oxygen contents can give very different values."], "substrate": {"formula": "CaSc2O4", "space_group": "Pnma", "lattice_lengths_A": [9.422, 3.139, 11.103], "face": "(001)", "cells_in_the_ending": 1, "outer_planes_before_relaxing": "O, CaO at 0.6 Å, Sc₂ at 1.2 Å, O at 1.6 Å", "on_the_relaxed_bare_face": "each element's outermost atom lies at a depth of 0.0 Å for O, 0.8 Å for Ca and 0.9 Å for Sc", "hse06_gap_eV": 5.2, "r2scan_rvv10_gap_without_spin_orbit_coupling_eV": 3.99, "spin_orbit_coupling_included": false, "bare_ionisation_energy_eV": 6.77, "bare_electron_affinity_eV": 1.58}, "film": {"formula": "Cu3Au", "space_group": "Pm-3m", "lattice_lengths_A": [3.726, 3.726, 3.726], "face": "(110)", "cells_in_the_ending": 1, "outer_planes_before_relaxing": "Cu₂, CuAu at 1.3 Å, Cu₂ at 2.6 Å", "on_the_relaxed_bare_face": "each element's outermost atom lies at a depth of 0.0 Å for Cu and 1.0 Å for Au", "note": "The lattice lengths are the unstrained crystal's, and the bare levels the strained film's.", "bare_work_function_eV": 4.49}, "fit": "3 cells of Cu₃Au(110) on 2 of CaSc₂O₄(001), with [1-11] along [010], in 59.2 Å² and 172 atoms; the film is strained by +3.2% and −2.7% in the plane and +0.0% along its normal", "values": {"electron_barrier_eV": 1.75, "hole_barrier_eV": 3.44, "work_of_separation_J_per_m2": 1.32, "shortest_distance_across_A": 1.91, "interface_dipole_eV": 1.16}, "standard_errors": {"work_of_separation_J_per_m2": 0.01, "electron_barrier_eV": 0.16, "hole_barrier_eV": 0.16, "interface_dipole_eV": 0.01, "shortest_distance_across_A": 0.01}, "definitions": {"electron_barrier_eV": "The substrate's conduction edge less the Fermi level.", "hole_barrier_eV": "The Fermi level less the substrate's valence edge.", "work_of_separation_J_per_m2": "The energy to part the interface into two relaxed slabs, with the film still strained.", "shortest_distance_across_A": "The shortest distance between an atom of the substrate and one of the film.", "interface_dipole_eV": "How far joining raises the film's levels against the substrate's, from where a common vacuum level puts them.", "standard_errors": "Rough allowances for tied endings, a field in a slab, charge in r²SCAN's bands or a semimetal's gap on the k-mesh. They aren't statistical, and leave out the method's own error."}, "search": ["the learned potential PET-MAD, with D3's dispersion, relaxed 32 placings of 2 pairs of endings, and has a work of separation of 1.56 J/m² for this one", "CaSc₂O₄ ends, before relaxing and in one cell of its face, in O, CaO at 0.6 Å, Sc₂ at 1.2 Å, O at 1.6 Å", "Cu₃Au ends, before relaxing and in one cell of its face, in Cu₂, CuAu at 1.3 Å, Cu₂ at 2.6 Å"], "other_endings": ["in the same DFT with Cu₃Au ending in CuAu, Cu₂ at 1.3 Å, CuAu at 2.6 Å, which ranks 0.02 J/m² behind: electron barrier 2.08 eV, hole barrier 3.12 eV, dipole +1.14 eV and work of separation 1.31 J/m², with a bare work function of 4.79 eV for Cu₃Au and Cu–O nearest across (its joined cell's furthest atom, of O, moved 0.47 Å)", "another pair of endings ties with the first, in this ranking or in the potential's alone, so its values could have come first"], "bonding": "shortest distance across 1.91 Å (Cu–O, the film's atom first); contacts within 1.17 times their covalent radii and 0.7 Å of both atoms' shortest: Cu–O 5.1 per nm² at 1.91–2.08 Å, Cu–Ca 5.1 per nm² at 2.93–3.20 Å, Cu–Sc 3.4 per nm² at 2.94–3.09 Å, Au–Ca 1.7 per nm² at 3.48 Å", "structure": {"cell_A": [[6.279, 0.0, 0.0], [0.0, 9.422, 0.0], [0.0, 0.0, 48.0]], "symbols": "O O Ca Sc Sc O O O O Sc Sc Ca O O O O Ca Sc Sc O O O O Sc Sc Ca O O O O Ca Sc Sc O O O O Sc Sc Ca O O O O Ca Sc Sc O O O O Sc Sc Ca O O O O Ca Sc Sc O O O O Sc Sc Ca O O O O Ca Sc Sc O O O O Sc Sc Ca O O O O Ca Sc Sc O O O O Sc Sc Ca O O O O Ca Sc Sc O O O O Sc Sc Ca O O Cu Au Cu Cu Cu Au Cu Cu Cu Au Cu Cu Cu Au Cu Cu Cu Au Cu Cu Cu Au Cu Cu Cu Au Cu Cu Cu Au Cu Cu Cu Au Cu Cu Cu Au Cu Cu Cu Au Cu Cu Cu Au Cu Cu Cu Au Cu Cu Cu Au Cu Cu Cu Au Cu Cu", "substrate_atoms": 112, "positions_from_the_learned_potential_A": [[2.36, 0.22, 6.81], [0.79, 6.76, 7.39], [2.36, 2.31, 7.56], [2.36, 5.64, 7.86], [0.79, 8.82, 7.72], [0.79, 4.05, 7.92], [0.79, 1.34, 8.91], [2.36, 8.34, 9.34], [2.36, 5.46, 9.86], [2.36, 0.75, 10.26], [0.79, 4.04, 10.27], [0.78, 7.19, 10.65], [2.36, 2.82, 10.95], [0.79, 0.24, 11.47], [0.78, 4.91, 12.16], [2.35, 7.46, 12.64], [0.78, 2.41, 12.86], [0.78, 8.75, 13.31], [2.35, 5.46, 13.37], [2.35, 0.75, 13.71], [2.35, 3.54, 14.3], [0.78, 5.88, 14.82], [0.78, 8.67, 15.4], [0.78, 3.96, 15.75], [2.35, 0.67, 15.8], [2.35, 7.01, 16.26], [0.78, 1.96, 16.47], [2.35, 4.51, 16.96], [2.35, 9.23, 17.71], [0.78, 6.67, 18.19], [2.35, 2.3, 18.41], [2.35, 5.38, 18.86], [0.78, 8.67, 18.92], [0.78, 3.96, 19.26], [0.78, 1.17, 19.85], [2.35, 8.25, 20.37], [2.35, 5.47, 20.95], [2.35, 0.75, 21.3], [0.78, 4.04, 21.35], [0.78, 7.12, 21.81], [2.35, 2.75, 22.02], [0.78, 0.2, 22.51], [0.79, 4.93, 23.22], [2.35, 7.5, 23.74], [0.79, 2.42, 23.95], [0.79, 8.76, 24.41], [2.35, 5.47, 24.42], [2.35, 0.76, 24.85], [2.35, 3.57, 25.35], [0.81, 5.94, 25.81], [0.77, 8.72, 26.59], [0.79, 3.99, 26.83], [2.34, 0.79, 26.9], [2.35, 6.95, 27.28], [0.75, 1.95, 27.42], [2.37, 4.72, 27.85], [5.5, 0.22, 6.81], [3.93, 6.76, 7.39], [5.5, 2.31, 7.56], [5.5, 5.64, 7.86], [3.93, 8.82, 7.72], [3.93, 4.05, 7.92], [3.93, 1.34, 8.91], [5.49, 8.34, 9.34], [5.5, 5.46, 9.86], [5.5, 0.75, 10.26], [3.93, 4.04, 10.27], [3.92, 7.19, 10.65], [5.49, 2.82, 10.95], [3.93, 0.24, 11.47], [3.92, 4.91, 12.16], [5.49, 7.46, 12.64], [3.92, 2.41, 12.86], [3.92, 8.75, 13.31], [5.49, 5.46, 13.37], [5.49, 0.75, 13.71], [5.49, 3.54, 14.3], [3.92, 5.88, 14.82], [3.92, 8.67, 15.4], [3.92, 3.96, 15.75], [5.49, 0.67, 15.8], [5.49, 7.01, 16.26], [3.92, 1.96, 16.47], [5.49, 4.51, 16.96], [5.49, 9.23, 17.71], [3.92, 6.67, 18.19], [5.49, 2.3, 18.41], [5.49, 5.38, 18.86], [3.92, 8.67, 18.92], [3.92, 3.96, 19.26], [3.92, 1.17, 19.85], [5.49, 8.25, 20.37], [5.49, 5.47, 20.95], [5.49, 0.75, 21.3], [3.92, 4.04, 21.35], [3.92, 7.12, 21.81], [5.49, 2.75, 22.02], [3.92, 0.2, 22.51], [3.93, 4.92, 23.23], [5.49, 7.49, 23.77], [3.92, 2.44, 23.96], [3.91, 8.76, 24.41], [5.5, 5.46, 24.4], [5.49, 0.76, 24.81], [5.5, 3.58, 25.35], [3.92, 5.95, 25.82], [3.92, 8.74, 26.61], [3.96, 4.05, 26.82], [5.46, 0.8, 26.82], [5.5, 7.03, 27.09], [3.93, 2.03, 27.38], [5.53, 4.82, 27.88], [4.31, 4.87, 41.12], [0.13, 3.3, 41.19], [2.22, 4.09, 39.94], [0.13, 5.66, 39.94], [0.13, 3.3, 38.58], [4.32, 4.88, 38.56], [0.13, 5.66, 37.28], [2.22, 4.09, 37.28], [4.31, 4.88, 35.97], [0.13, 3.31, 35.97], [2.22, 4.09, 34.65], [0.13, 5.66, 34.65], [0.11, 3.29, 33.36], [4.31, 4.87, 33.38], [0.09, 5.68, 32.03], [2.18, 4.09, 32.07], [4.26, 4.84, 30.79], [0.1, 3.28, 30.74], [2.29, 4.02, 29.62], [6.21, 5.61, 29.54], [0.13, 8.01, 41.12], [2.22, 6.44, 41.19], [4.32, 7.23, 39.94], [2.22, 8.8, 39.94], [2.22, 6.44, 38.58], [0.13, 8.02, 38.56], [2.23, 8.8, 37.28], [4.31, 7.23, 37.28], [0.13, 8.02, 35.97], [2.22, 6.45, 35.97], [4.31, 7.23, 34.65], [2.22, 8.8, 34.65], [2.2, 6.43, 33.35], [0.14, 8.03, 33.32], [2.29, 8.82, 32.09], [4.26, 7.25, 32.15], [0.15, 8.04, 30.58], [2.14, 6.45, 30.68], [4.33, 7.21, 29.75], [2.22, 8.87, 29.65], [2.22, 1.73, 41.12], [4.31, 0.16, 41.19], [0.13, 0.95, 39.94], [4.31, 2.52, 39.94], [4.31, 0.16, 38.58], [2.22, 1.73, 38.56], [4.32, 2.52, 37.28], [0.12, 0.95, 37.28], [2.22, 1.74, 35.97], [4.31, 0.17, 35.97], [0.13, 0.95, 34.65], [4.31, 2.52, 34.65], [4.35, 0.2, 33.32], [2.22, 1.74, 33.37], [4.3, 2.52, 32.0], [0.18, 0.92, 31.98], [2.3, 1.75, 30.73], [4.43, 0.2, 30.59], [0.38, 1.06, 29.4], [4.27, 2.46, 29.38]], "relaxed_positions_A": [[2.36, 0.22, 6.81], [0.79, 6.76, 7.39], [2.36, 2.31, 7.56], [2.36, 5.64, 7.86], [0.79, 8.82, 7.72], [0.79, 4.05, 7.92], [0.79, 1.34, 8.91], [2.36, 8.34, 9.34], [2.36, 5.46, 9.86], [2.36, 0.75, 10.26], [0.79, 4.04, 10.27], [0.78, 7.19, 10.65], [2.36, 2.82, 10.95], [0.79, 0.24, 11.47], [0.78, 4.91, 12.16], [2.35, 7.46, 12.64], [0.78, 2.41, 12.86], [0.78, 8.75, 13.31], [2.35, 5.46, 13.37], [2.35, 0.75, 13.71], [2.35, 3.54, 14.3], [0.78, 5.88, 14.82], [0.78, 8.67, 15.4], [0.78, 3.96, 15.75], [2.35, 0.67, 15.8], [2.35, 7.01, 16.26], [0.78, 1.96, 16.47], [2.35, 4.51, 16.96], [2.35, 9.23, 17.71], [0.78, 6.67, 18.19], [2.35, 2.3, 18.41], [2.35, 5.38, 18.86], [0.78, 8.67, 18.92], [0.78, 3.96, 19.26], [0.78, 1.17, 19.85], [2.35, 8.25, 20.37], [2.35, 5.47, 20.95], [2.35, 0.75, 21.3], [0.78, 4.04, 21.35], [0.78, 7.12, 21.81], [2.35, 2.75, 22.02], [0.78, 0.2, 22.51], [0.79, 4.94, 23.21], [2.36, 7.5, 23.73], [0.79, 2.41, 23.97], [0.79, 8.76, 24.42], [2.36, 5.47, 24.42], [2.36, 0.75, 24.85], [2.37, 3.58, 25.32], [0.81, 5.93, 25.8], [0.77, 8.69, 26.57], [0.79, 3.98, 26.81], [2.34, 0.77, 26.92], [2.35, 6.93, 27.28], [0.76, 1.96, 27.31], [2.37, 4.7, 27.86], [5.5, 0.22, 6.81], [3.93, 6.76, 7.39], [5.5, 2.31, 7.56], [5.5, 5.64, 7.86], [3.93, 8.82, 7.72], [3.93, 4.05, 7.92], [3.93, 1.34, 8.91], [5.49, 8.34, 9.34], [5.5, 5.46, 9.86], [5.5, 0.75, 10.26], [3.93, 4.04, 10.27], [3.92, 7.19, 10.65], [5.49, 2.82, 10.95], [3.93, 0.24, 11.47], [3.92, 4.91, 12.16], [5.49, 7.46, 12.64], [3.92, 2.41, 12.86], [3.92, 8.75, 13.31], [5.49, 5.46, 13.37], [5.49, 0.75, 13.71], [5.49, 3.54, 14.3], [3.92, 5.88, 14.82], [3.92, 8.67, 15.4], [3.92, 3.96, 15.75], [5.49, 0.67, 15.8], [5.49, 7.01, 16.26], [3.92, 1.96, 16.47], [5.49, 4.51, 16.96], [5.49, 9.23, 17.71], [3.92, 6.67, 18.19], [5.49, 2.3, 18.41], [5.49, 5.38, 18.86], [3.92, 8.67, 18.92], [3.92, 3.96, 19.26], [3.92, 1.17, 19.85], [5.49, 8.25, 20.37], [5.49, 5.47, 20.95], [5.49, 0.75, 21.3], [3.92, 4.04, 21.35], [3.92, 7.12, 21.81], [5.49, 2.75, 22.02], [3.92, 0.2, 22.51], [3.93, 4.95, 23.21], [5.49, 7.49, 23.76], [3.92, 2.42, 23.96], [3.91, 8.76, 24.42], [5.5, 5.46, 24.4], [5.49, 0.76, 24.81], [5.5, 3.58, 25.33], [3.92, 5.95, 25.81], [3.93, 8.71, 26.59], [3.96, 4.03, 26.82], [5.48, 0.78, 26.83], [5.5, 7.02, 27.12], [3.94, 2.02, 27.39], [5.54, 4.82, 27.86], [4.29, 4.84, 41.16], [0.11, 3.27, 41.23], [2.2, 4.05, 39.98], [0.11, 5.62, 39.98], [0.11, 3.27, 38.62], [4.29, 4.84, 38.6], [0.11, 5.62, 37.32], [2.19, 4.06, 37.32], [4.29, 4.84, 36.01], [0.11, 3.27, 36.01], [2.2, 4.06, 34.69], [0.11, 5.63, 34.69], [0.1, 3.26, 33.39], [4.28, 4.83, 33.41], [0.06, 5.63, 32.07], [2.16, 4.04, 32.1], [4.24, 4.79, 30.82], [0.09, 3.22, 30.74], [2.28, 3.99, 29.63], [6.19, 5.55, 29.57], [0.11, 7.98, 41.16], [2.2, 6.41, 41.23], [4.29, 7.19, 39.98], [2.2, 8.76, 39.98], [2.2, 6.41, 38.62], [0.11, 7.98, 38.6], [2.2, 8.76, 37.32], [4.29, 7.2, 37.32], [0.11, 7.98, 36.01], [2.2, 6.41, 36.01], [4.29, 7.2, 34.69], [2.2, 8.77, 34.69], [2.17, 6.39, 33.38], [0.12, 7.99, 33.35], [2.27, 8.78, 32.14], [4.24, 7.2, 32.19], [0.14, 7.98, 30.62], [2.12, 6.39, 30.71], [4.32, 7.17, 29.8], [2.22, 8.8, 29.68], [2.2, 1.7, 41.16], [4.29, 0.13, 41.23], [0.11, 0.91, 39.98], [4.29, 2.48, 39.98], [4.29, 0.13, 38.62], [2.2, 1.7, 38.6], [4.3, 2.48, 37.32], [0.1, 0.92, 37.32], [2.2, 1.7, 36.01], [4.29, 0.13, 36.01], [0.11, 0.92, 34.69], [4.29, 2.49, 34.69], [4.32, 0.16, 33.35], [2.21, 1.71, 33.4], [4.29, 2.49, 32.05], [0.15, 0.89, 32.08], [2.28, 1.71, 30.76], [4.41, 0.16, 30.66], [0.35, 0.92, 29.53], [4.26, 2.41, 29.41]], "largest_force_eV_per_A": 0.027}, "run_times": ["structure search with the learned potential PET-MAD and D3 (172 atoms): 251 s on 16 vCPUs (Intel Xeon).", "r²SCAN+rVV10 potentials and edges of a bulk crystal in our DFT code (28 atoms): 17 s on 16 vCPUs (Intel Xeon).", "HSE06 band edges of a bulk crystal in our DFT code (28 atoms): 17 s on 60 vCPUs (AMD EPYC).", "r²SCAN+rVV10 relaxation of a slab in our DFT code, 5 runs (60 to 172 atoms): 43 to 2,458 s each on 16 vCPUs (AMD EPYC, Intel Xeon).", "r²SCAN+rVV10 single point of a slab in our DFT code, 2 runs (172 atoms): 466 to 676 s each on 60 vCPUs (AMD EPYC, Intel Xeon).", "r²SCAN+rVV10 single point of a slab in our DFT code, 3 runs (60 to 112 atoms): 152 to 236 s each on 16 vCPUs (Intel Xeon)."]}